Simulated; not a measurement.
{"material": "amorphous Si₅₆Al₄₄ oxide", "family": "silicate, aluminate and oxynitride glasses", "design": {"Al": 44, "Mg": 0, "Sr": 0, "La": 0, "Y": 0, "Sc": 0, "Ta": 0, "Ti": 0, "nitrogen": 0}, "nominal_atomic_percent": {"Si": 20.14, "Al": 15.83, "O": 64.03}, "method": "One small cell of this glass, which a learned potential quenched from the melt. r²SCAN in the DFT code relaxed the atoms without spin, in a cell whose volume the potential had set, and HSE06 was run on the result. A gap lies between a cell's highest filled and lowest empty levels at Γ, so tail and defect states count. The formation energy is from the elements' crystals and O₂ and N₂ molecules, with no correction. The quench is many orders of magnitude faster than any real melt's, and the glass has no hydrogen or pores, so a deposited film may be denser or lighter. This composition may crystallise or unmix when it is really melted.", "check_against_measurements": "None of these values has been checked against measurements.", "atoms_in_the_cell": {"Al": 14, "O": 53, "Si": 16}, "shows_crystalline_order": false, "formation_energy_ev_per_atom": -2.962, "r2scan_gap_ev": 4.501, "hse06_gap_ev": 5.622, "relaxation": {"converged": true, "steps": 6, "energy_change_ev": -0.116, "largest_force_left_ev_per_angstrom": 0.021}, "structure_from_the_learned_potential": {"cubic_cell_side_angstrom": 10.434, "positions_angstrom": {"Al": [[7.645, 8.578, 3.763], [4.721, 0.403, 7.018], [1.654, 9.511, 6.722], [8.282, 8.541, 0.355], [6.6, 3.294, 2.579], [6.964, 8.402, 8.018], [2.405, 1.976, 5.748], [3.506, 2.79, 2.32], [2.858, 10.198, 3.183], [8.162, 1.164, 4.796], [6.378, 5.687, 4.754], [10.004, 8.1, 2.659], [9.177, 9.487, 6.682], [9.044, 6.286, 6.877]], "O": [[3.044, 2.078, 0.805], [7.206, 2.72, 1.09], [2.08, 3.498, 3.011], [5.313, 0.306, 5.396], [8.043, 5.566, 5.542], [7.894, 10.133, 7.758], [9.623, 9.541, 10.314], [6.406, 6.715, 8.201], [0.599, 5.712, 10.036], [7.363, 4.811, 3.401], [8.404, 7.917, 7.021], [9.107, 5.382, 8.283], [1.168, 3.155, 5.414], [9.645, 1.361, 3.923], [0.484, 9.433, 3.289], [0.168, 6.416, 6.211], [2.623, 10.006, 1.52], [8.194, 9.761, 4.973], [1.87, 5.695, 4.464], [4.95, 3.638, 2.634], [0.575, 7.071, 1.815], [4.997, 7.404, 1.978], [6.053, 9.619, 3.179], [1.906, 0.816, 4.299], [4.332, 0.172, 9.999], [6.857, 4.168, 9.226], [0.325, 9.367, 7.942], [5.319, 5.733, 0.009], [6.73, 8.973, 9.895], [6.222, 7.423, 4.223], [2.201, 8.003, 6.112], [6.798, 1.726, 3.703], [5.262, 9.281, 7.882], [5.856, 1.43, 7.836], [8.1, 1.823, 6.382], [10.065, 4.552, 3.776], [2.691, 5.493, 6.844], [2.85, 6.28, 0.823], [1.62, 0.319, 9.714], [8.962, 7.09, 3.782], [4.692, 4.675, 8.094], [8.148, 1.976, 9.112], [8.621, 6.87, 10.429], [5.016, 5.156, 5.539], [4.169, 1.1, 3.148], [4.239, 8.042, 9.998], [9.064, 4.156, 0.119], [3.674, 8.806, 3.856], [8.379, 8.735, 2.125], [0.207, 10.138, 5.776], [1.46, 8.164, 9.983], [3.708, 2.985, 6.279], [2.867, 0.438, 6.762]], "Si": [[1.226, 4.204, 4.164], [9.421, 5.573, 9.834], [0.599, 9.475, 9.572], [2.887, 0.575, 0.302], [7.797, 3.22, 10.124], [7.453, 1.319, 7.79], [5.048, 8.244, 3.321], [0.328, 0.281, 4.231], [5.856, 5.382, 8.938], [1.742, 6.451, 5.931], [4.332, 6.823, 0.611], [5.109, 9.289, 9.546], [4.008, 4.545, 6.647], [5.543, 0.651, 3.876], [1.368, 6.82, 0.462], [8.8, 5.46, 4.041]]}}, "structure_relaxed_by_dft": {"cubic_cell_side_angstrom": 10.434, "positions_angstrom": {"Al": [[7.648, 8.576, 3.758], [4.725, 0.429, 7.029], [1.654, 9.501, 6.72], [8.296, 8.545, 0.347], [6.596, 3.308, 2.547], [6.964, 8.399, 8.02], [2.394, 1.988, 5.756], [3.509, 2.85, 2.282], [2.869, 10.205, 3.185], [8.167, 1.156, 4.788], [6.366, 5.662, 4.765], [10.019, 8.088, 2.649], [9.192, 9.485, 6.721], [9.038, 6.276, 6.895]], "O": [[3.059, 2.088, 0.794], [7.173, 2.717, 1.061], [2.082, 3.491, 3.015], [5.326, 0.306, 5.404], [8.026, 5.568, 5.551], [7.893, 10.146, 7.762], [9.64, 9.549, 10.321], [6.393, 6.722, 8.196], [0.605, 5.685, 10.022], [7.369, 4.806, 3.41], [8.406, 7.919, 7.035], [9.112, 5.357, 8.284], [1.161, 3.165, 5.423], [9.649, 1.346, 3.91], [0.5, 9.417, 3.297], [0.14, 6.431, 6.182], [2.669, 9.992, 1.519], [8.193, 9.751, 4.973], [1.852, 5.694, 4.454], [4.954, 3.689, 2.629], [0.577, 7.049, 1.813], [4.981, 7.371, 2.005], [6.049, 9.611, 3.176], [1.902, 0.807, 4.309], [4.342, 0.196, 9.975], [6.864, 4.189, 9.208], [0.338, 9.348, 7.953], [5.319, 5.736, 0.015], [6.735, 8.965, 9.886], [6.219, 7.424, 4.229], [2.192, 7.989, 6.114], [6.792, 1.72, 3.699], [5.264, 9.287, 7.893], [5.862, 1.453, 7.836], [8.1, 1.823, 6.366], [10.051, 4.532, 3.785], [2.653, 5.465, 6.83], [2.85, 6.264, 0.83], [1.647, 0.299, 9.714], [8.966, 7.081, 3.776], [4.673, 4.68, 8.095], [8.159, 2.004, 9.096], [8.653, 6.889, 10.396], [4.981, 5.151, 5.521], [4.169, 1.119, 3.155], [4.244, 8.065, 10.034], [9.041, 4.177, 0.147], [3.679, 8.813, 3.872], [8.389, 8.74, 2.126], [0.198, 10.148, 5.787], [1.45, 8.144, 9.991], [3.716, 2.975, 6.266], [2.862, 0.44, 6.772]], "Si": [[1.226, 4.198, 4.165], [9.431, 5.564, 9.826], [0.617, 9.465, 9.584], [2.904, 0.585, 0.301], [7.8, 3.24, 10.11], [7.461, 1.342, 7.786], [5.042, 8.243, 3.33], [0.328, 0.272, 4.235], [5.843, 5.388, 8.938], [1.723, 6.438, 5.921], [4.325, 6.819, 0.616], [5.118, 9.298, 9.552], [3.983, 4.541, 6.653], [5.534, 0.655, 3.882], [1.366, 6.792, 0.454], [8.807, 5.457, 4.066]]}}, "run_times": ["a learned potential's quench at 7 K/ps in LAMMPS, 4 melts to a run, 4 runs (403 atoms): 2,840 to 6,034 s each on 4 vCPUs (AMD EPYC).", "a learned potential's quench of 6 small cells in LAMMPS (78 atoms): 339 s on 4 vCPUs (AMD EPYC).", "r²SCAN relaxation, 6 runs (78 to 83 atoms): 28 to 76 s each on 16 vCPUs (Intel Xeon).", "r²SCAN single point, 6 runs (78 to 83 atoms): 7 to 27 s each on 16 vCPUs (Intel Xeon).", "HSE06 single point, 6 runs (78 to 83 atoms): 21 to 41 s each on 16 vCPUs (Intel Xeon)."]}